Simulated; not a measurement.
{"reaction": "Pt(CH3)3Cp + Cl → Pt(CH2)(CH3)2Cp + HCl", "what": "Abstraction in the gas: Cl takes H from C.", "abbreviations": {"Cp": "cyclopentadienyl, C5H5"}, "about": "One reaction of two uncharged molecules in the gas. The first is a precursor for atomic layer or chemical vapour deposition, a fragment of one or the product of its earlier exchanges, and the other a co-reactant, etchant, by-product or radical that it may meet. Such reactions run where doses overlap, and are only analogues of those on a surface. The reaction was listed by rule, so the same pair may react faster in another way, and its molecules may never have been made. Each is taken as a monomer, though some, such as BH3 and many of Al's, dimerise. Formulas show which atoms are joined, and no multiple bonds.", "method": {"program": "PySCF 2.15.1, in Gaussian basis sets with density fitting. Elements beyond Kr have scalar-relativistic core potentials, and lighter ones no relativity.", "search": "The learned potential OrbMol-v2 searched each molecule's shapes, conformers and spins. It sought the path from random guesses with the bonds half made, and by drawing the free molecules together, and followed each saddle down on both sides. Isomers of one complex are taken to interconvert freely.", "structures": "The lowest few forms of each molecule and the lowest path's saddles were relaxed in ωB97X-D3(BJ), in def2-TZVP with def2-SVP on C and H. So were that path's intermediates, and the reactants' complex and the deepest one where the potential binds them by over 34 kJ/mol, in one whole spin. That functional also gave the harmonic vibrations (by finite differences), the dipoles, the Mayer bond orders and the Hirshfeld charges, whose free atoms are spherical, spin-restricted Hartree–Fock ones.", "energies": "Single points on those structures in def2-TZVPD, with no counterpoise correction. ωB97M-V is the main method, and each molecule has the spin that is lowest in it. Open shells are unrestricted, and so is a singlet saddle, pair's complex or molecule with a partly filled d shell, where ωB97X-D3(BJ) finds that lower. Those states were tested for stability only in that functional, from which the others start. The d⁰ molecules of Cr, Ru and Os were tested too, unless a doubt says otherwise, but are taken as open shells only where all four functionals prefer that by 8 kJ/mol or more, since exact exchange favours it. Other singlet molecules are restricted and untested. r²SCAN has no exact exchange, and usually puts barriers too low. Spin–orbit coupling is left out, but for the levels of free O, OH and halogen atoms, which are from separate first-order PBE0 runs in our DFT code.", "thermal_terms": "Ideal gases at 1 bar, of rigid rotors with unscaled harmonic vibrations, each in one conformer. The entropy of modes under about 100 cm⁻¹ is damped by Grimme's formula. All the methods share these terms.", "rates": "Transition-state theory from the free reactants over each saddle, with Eckart's tunnelling. That is in series with their meeting, as hard spheres 5 Å across, and with the products' parting, by detailed balance with such a meeting (or for a single product, with its falling apart at kT/h). They're forward rates, in the limit of high pressure, with any complex in a steady state. An error of 10 kJ/mol changes one eightfold at 300 °C. The shared entropies' error can be tenfold too, and isn't in the spread."}, "known_errors": ["Against measurements on small molecules, ωB97M-V missed three of our five marks. Its reaction enthalpies are off by 7 kJ/mol on average (8%) in 27 cases with no transition metal, which passed, and by 20 (24%) in 14 with one, which missed. Its 16 rates of abstraction are off threefold on average, which passed. Its 12 other rates are off twentyfold, and their changes between like cases by 106%, which missed. The worst are its only two of transition metals: Ti(NMe2)4 with NH3 is ten million times too slow, for no known reason, and Fe(CO)4 with H2, which changes spin, 20,000 times too fast. Its 20 activation energies are off by 7 kJ/mol (42%), which missed. In that order CCSD(T), which lacks that Ti case, is off by 6%, 16%, elevenfold, eightfold and 21%. Four more cases have no calculated rate. Nearly all the rates are of silanes and germanes, and none is of Mo, W, Ru, Rh or Ir, nor of an exchange between centres, a silylation, an addition to an oxo or a transfer of O.", "In 47 random cases with a rate, most of them small, a separate search from other random starts gave one over ten times higher in 1 (2%), by 300,000 times, and over ten times lower in 2.", "DFT refines only the potential's lowest saddle for a stage, unless that fails. "], "molecules": {"Pt(CH3)3Cp": {"spin": "singlet", "reacting_bonds": ["C–H 1.10 Å, order 0.94"], "charges_e": ["Pt +0.49", "C -0.22"], "dipole_D": 1.34, "symmetry_number": 1}, "Cl": {"spin": "doublet", "dipole_D": 0.0, "symmetry_number": 1}, "Pt(CH2)(CH3)2Cp": {"spin": "doublet", "charges_e": ["Pt +0.50"], "dipole_D": 1.63, "symmetry_number": 1}, "HCl": {"spin": "singlet", "reacting_bonds": ["Cl–H 1.28 Å, order 0.99"], "charges_e": ["Cl -0.13"], "dipole_D": 1.26, "symmetry_number": 1}}, "reaction_enthalpy_at_298_K_kJ_mol": {"ωB97M-V": -13.4, "PW6B95-D3(BJ)": -14.8, "PBE0-D3(BJ)": -20.2, "r²SCAN-D4": -32.7, "range": "19.3 kJ/mol, 95% of their mean size", "signs": "agree"}, "of_which_zero_point_kJ_mol": -19.0, "reaction_entropy_at_298_K_J_mol_K": 28.9, "ωB97M-V_reaction_free_energy_at_1_bar_kJ_mol": {"100 °C": -24.5, "200 °C": -28.0, "300 °C": -31.7, "400 °C": -35.4}, "paths": [{"whole_spin": "doublet", "tries": 260, "path": "The lowest found. A lower one may exist.", "stages": [{"imaginary_mode_cm-1": "640i", "enthalpy_over_the_free_reactants_at_298_K_kJ_mol": {"ωB97M-V": -41.9, "PW6B95-D3(BJ)": -54.8, "PBE0-D3(BJ)": -66.2, "r²SCAN-D4": -81.2, "range": "39.3 kJ/mol, 64% of their mean size", "signs": "agree"}, "of_which_zero_point_kJ_mol": -15.8, "entropy_at_298_K_J_mol_K": -127.8, "parting": ["C–H 1.34 Å, order 0.49"], "forming": ["Cl–H 1.52 Å, order 0.53"], "charge_on_the_first_reactants_atoms_e": 0.25, "spin_on_them": 0.64, "structure_Å": "Pt 0.00 0.00 0.00; C 0.93 0.47 1.70; H 1.94 0.90 1.66; H 0.79 -0.22 2.54; H 0.20 1.53 2.11; C 0.83 1.71 -0.78; H 1.89 1.81 -0.51; H 0.75 1.69 -1.87; H 0.28 2.58 -0.38; C 1.76 -0.90 -0.58; H 1.78 -1.93 -0.19; H 2.64 -0.36 -0.23; H 1.78 -0.93 -1.68; C -1.61 -1.59 0.49; H -1.44 -2.44 1.15; C -2.12 -0.31 0.86; H -2.37 0.03 1.86; C -2.22 0.49 -0.31; H -2.57 1.52 -0.35; C -1.77 -0.30 -1.43; H -1.75 0.01 -2.47; C -1.41 -1.58 -0.93; H -1.02 -2.41 -1.52; Cl -0.64 2.67 2.64"}], "lowest_complexes_found": [{"what": "the reactants' complex", "enthalpy_over_the_free_reactants_at_298_K_kJ_mol": {"ωB97M-V": -110.8, "PW6B95-D3(BJ)": -110.5, "PBE0-D3(BJ)": -119.2, "r²SCAN-D4": -141.0, "range": "30.5 kJ/mol, 25% of their mean size", "signs": "agree"}, "entropy_at_298_K_J_mol_K": -116.3, "parting": ["C–H 1.10 Å, order 0.95"], "forming": ["Cl–H 2.90 Å, order 0.00"], "other_bonds_between_the_two": ["Pt–Cl 2.39 Å, order 0.68"], "charge_on_the_first_reactants_atoms_e": 0.41, "spin_on_them": 1.0}]}], "rates": {"°C": [100, 200, 300, 400], "log10_rate_constant_cm3_per_molecule_and_s": {"ωB97M-V": [-9.4, -9.4, -9.5, -9.7], "PW6B95-D3(BJ)": [-9.4, -9.4, -9.3, -9.3], "PBE0-D3(BJ)": [-9.4, -9.4, -9.3, -9.3], "r²SCAN-D4": [-9.4, -9.4, -9.3, -9.3], "range": [0.0, 0.0, 0.2, 0.4]}, "ωB97M-V_log10_chance_per_collision": [0.0, 0.0, -0.2, -0.4], "ωB97M-V_limited_at_300_°C_by": "the reactants' meeting, so this is only a ceiling, and the need to line up can make the real rate far lower", "ωB97M-V_tunnelling_factor_at_the_highest_saddle": [1.0, 1.0, 1.0, 1.0]}, "doubts": ["Some of these results are doubtful; see the notes after them."], "notes_on_the_results": {"doubts": ["Its highest saddle lies below the free reactants in electronic energy, where transition-state theory overstates the rate. No barrier was sought on the way into the complex before it."]}, "run_times": ["search over shapes, conformers and spins, with the learned potential OrbMol-v2, 3 runs (2 to 23 atoms): 10 to 211 s each on 4 vCPUs (AMD EPYC).", "ωB97X-D3(BJ) relaxations and vibrations, and single points in four functionals, in PySCF, 2 runs (22 to 23 atoms): 1,538 to 5,127 s each on 8 vCPUs (AMD EPYC).", "ωB97X-D3(BJ) relaxations and vibrations, and single points in four functionals, in PySCF, 2 runs (1 to 2 atoms): 4 to 8 s each on 4 vCPUs (AMD EPYC).", "search for a reaction's path, with the learned potential OrbMol-v2, 2 runs (24 atoms): 956 to 1,516 s each on 16 vCPUs (AMD EPYC).", "ωB97X-D3(BJ) saddle search and vibrations, and single points in four functionals, in PySCF, 2 runs (24 atoms): 3,867 to 12,332 s each on 8 vCPUs (AMD EPYC).", "ωB97X-D3(BJ) relaxation of a complex, its vibrations, and single points in four functionals, in PySCF (24 atoms): 4,223 s on 8 vCPUs (AMD EPYC)."]}